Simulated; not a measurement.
{"formula": "CdAsSe2Cl", "space_group": "C2/m", "property": "Bader charges", "method": {"name": "r²SCAN+rVV10, with Bader's analysis of the density", "program": "our DFT code", "known_error": "In our tests on over 100 crystals, our DFT code's and VASP's mean charges of an element differed by 0.01 e in the median, and by about 0.3 e at most, in perchlorates, where our DFT code's match a calculation with all the electrons."}, "notes": ["Sites are numbered by element in the order of the structure's list, and are given only where an element's atoms differ by 0.05 e or more.", "A Bader charge is not an oxidation state: in a salt it's usually smaller, and in an alloy it also counts how the atoms share the space.", "Our own script averages the atoms' charges, and gives any maximum of the density on a bond between two like atoms of a non-metal or metalloid to those atoms.", "The remaining notes are on the crystal's structure and ground state.", "The gap in r²SCAN+rVV10 is typically 20 to 30% too narrow, by our tests."], "values": {"mean_charges_e": {"Cd": 1.01, "As": 0.67, "Se": -0.51, "Cl": -0.64}, "charges_of_unlike_sites_e": {"Cd1": 1.14, "Cd2": 0.87}, "mean_basin_volumes_Å3": {"Cd": 17.1, "As": 20.4, "Se": 27.7, "Cl": 31.9}}, "structure": {"cell": {"a": 13.348, "b": 3.844, "c": 9.756, "beta": 92.65}, "sites": [["Cd", "2a", 0, 0, 0], ["Cd", "2c", 0, 0, 0.5], ["As", "4i", 0.2842, 0, 0.3242], ["Se", "4i", 0.1009, 0, 0.7484], ["Se", "4i", 0.3539, 0, 0.558], ["Cl", "4i", 0.385, 0, 0.9023]], "relaxed_in": "r²SCAN+rVV10", "starting_structure": "a guess, made by putting other elements into a structure that a learned potential had relaxed, and scaling its cell"}, "ground_state": {"method": "r²SCAN+rVV10", "program": "our DFT code", "energy_above_hull_meV_per_atom": 51, "magnetic_order": "none"}, "run_times": {"this_property": ["Our DFT code, r²SCAN+rVV10 single point with Bader charges (10 atoms, 160 k-points): 12 s on 16 vCPUs (Intel Xeon)."]}}